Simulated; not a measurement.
{"series": "Adsorption of the hydrogen halides on fluorinated monoclinic ZrO₂(-111), with 18.0 F per nm²", "what_changes": "the halogen", "about": "These values are gathered from the members' own records, and the series may have further members that aren't given here. A pair of members is compared in the methods that have both. The methods disagree on it if two put it in opposite orders, each by more than any stated margin, and it's otherwise too close to tell if one is within that margin. Signs are counted likewise. A percentage is null where the mean size is within the margin. Agreement between methods doesn't show that they're right.", "quantities": [{"quantity": "adsorption energy, in eV", "methods_and_checks": ["Plane-wave PAW DFT, with one adsorbate in a periodic slab's cell. A learned potential proposed the poses, r²SCAN+rVV10 relaxed the best, and the other functionals took its lowest structure, which they relaxed again on metals and left as it was elsewhere, so another form may be lower in them. Each value is for the lowest structure found in which the adsorbate stays whole, counted from the clean slab and the free adsorbate, and is negative for binding. A member that reacted in every start, or in effect in its lowest structure, is missing. Reactions weren't searched for and no barrier was calculated, so a member with no remark on a lower product may be only metastable too. Members can also differ in their cell, as each one's coverage shows, and unlike surfaces in their slab's thickness and in how fully they're ended."], "members": [{"member": "HF", "note": "0.8 per nm²; F bonded to the surface's Zr at 2.28 Å, hydrogen-bonded; counted from a metastable form of the clean slab; its class is unchecked against measurements", "r²SCAN+rVV10": -0.78, "rev-vdW-DF2": -0.6, "RPBE-D3": -0.3, "HSE06-D3": -0.65, "ωB97M-V": -0.72}, {"member": "HCl", "note": "0.8 per nm²; Cl bonded to the surface's Zr at 3.04 Å, hydrogen-bonded, with 1 Zr–F bond of the slab opened; counted from a metastable form of the clean slab; its class is unchecked against measurements", "r²SCAN+rVV10": -0.39, "rev-vdW-DF2": -0.31, "RPBE-D3": -0.18, "HSE06-D3": -0.45, "ωB97M-V": -0.38}, {"member": "HBr", "note": "0.8 per nm²; Br partly bonded to the surface's Zr at 3.37 Å; counted from a metastable form of the clean slab; its class is unchecked against measurements", "r²SCAN+rVV10": -0.38, "rev-vdW-DF2": -0.27, "RPBE-D3": -0.16, "HSE06-D3": -0.41, "ωB97M-V": -0.39}], "agreement": {"margin": 0.05, "all methods": {"on_each_member's_sign": {"agree": 3, "disagree": 0}, "on_each_pair's_order": {"agree": 2, "disagree": 0, "too_close_to_tell": 1}}, "rev-vdW-DF2 against r²SCAN+rVV10": {"on_each_member's_sign": {"agree": 3, "disagree": 0}, "on_each_pair's_order": {"agree": 2, "disagree": 0, "too_close_to_tell": 1}, "mean_difference": 0.123, "mean_absolute_difference_as_percent_of_the_mean_size": 23.9, "mean_absolute_difference_in_changes_between_members_as_percent_of_their_mean_size": 25.0}, "RPBE-D3 against r²SCAN+rVV10": {"on_each_member's_sign": {"agree": 3, "disagree": 0}, "on_each_pair's_order": {"agree": 2, "disagree": 0, "too_close_to_tell": 1}, "mean_difference": 0.303, "mean_absolute_difference_as_percent_of_the_mean_size": 58.7, "mean_absolute_difference_in_changes_between_members_as_percent_of_their_mean_size": 67.5}, "HSE06-D3 against r²SCAN+rVV10": {"on_each_member's_sign": {"agree": 3, "disagree": 0}, "on_each_pair's_order": {"agree": 2, "disagree": 0, "too_close_to_tell": 1}, "mean_difference": 0.0133, "mean_absolute_difference_as_percent_of_the_mean_size": 14.2, "mean_absolute_difference_in_changes_between_members_as_percent_of_their_mean_size": 47.5}, "ωB97M-V against r²SCAN+rVV10": {"on_each_member's_sign": {"agree": 3, "disagree": 0}, "on_each_pair's_order": {"agree": 2, "disagree": 0, "too_close_to_tell": 1}, "mean_difference": 0.02, "mean_absolute_difference_as_percent_of_the_mean_size": 5.2, "mean_absolute_difference_in_changes_between_members_as_percent_of_their_mean_size": 17.5}}}]}